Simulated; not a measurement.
{"material": "F-43m BeS(110) on R-3c Al₂O₃(01-12)", "family": "junctions of semiconductors and insulators", "design": {"substrate": "Al2O3", "film": "BeS", "fit": 1}, "method": "One abrupt interface between two stoichiometric slabs in vacuum, at 0 K, with the film strained to the substrate. Indices are on the axes of each space group's standard setting. Each crystal was relaxed beforehand in r²SCAN+rVV10 in VASP. The learned potential PET-MAD ranked its faces and endings, and with D3 chose the arrangement, and but for magnetic metals and some other magnets set the film's thinning and inner displacements and each slab's far face, which DFT holds as they are. r²SCAN+rVV10 in our DFT code (PAW, 480 eV, dipole correction) relaxed up to 6 Å on each side of the interface, and the same atoms of each slab alone, for up to three pairs of endings. The values are those of the pair with the highest work of separation less the cost of its two cuts, which is the potential's less what the bare slabs gain in DFT. Band edges are those of the unstrained bulk crystals in HSE06, plus any spin–orbit shift from r²SCAN in VASP, lined up by the atoms' potentials in each slab's middle, and followed to the interface along any field there.", "check_against_measurements": {"summary": "The valence offsets were compared with published measurements on 103 pairs, whatever face was measured, and the conduction offsets on 40, many of them derived from measured gaps. They were 0.91 and 0.93 eV off (root mean square). Half of the valence offsets were within 0.38 eV, but 19 missed by over 1 eV, and the worst by 3.9 eV. Sorted afterwards, those with a face that is said to be made neutral by a partly filled plane, or with a warning of a field, did no better than predicting no change, and those with a gap of over 6 eV were about 1.2 eV off. The work and the dipole are unchecked. About a fifth of the library was added after this comparison: most of its magnets, ordered alloys and semimetals, every crystal of over 24 atoms, and those with Pr, Nd or a noble gas.", "properties": {"valence offset": {"bar": "missed, with a mean error in a change of 0.92 eV, against a bar of 0.35 and 1.76 for predicting no change", "least_change_taken_as_resolved": "0.95 eV"}, "conduction offset": {"bar": "missed, with a mean error in a change of 0.70 eV, against a bar of 0.35 and 1.42 for predicting no change", "least_change_taken_as_resolved": "0.95 eV"}}}, "known_limit": "Our DFT code often warns that a k-mesh, which is shifted off Γ, lacks the crystal's symmetry. For 107 bulk crystals with that warning, the HSE06 gaps were within 0.1 eV of VASP's. Its effect on the slabs is untested.", "warnings": ["Nothing tests how far the two crystals would react in time, or whether this interface could be grown. Other faces, endings or oxygen contents can give very different values."], "substrate": {"formula": "Al2O3", "space_group": "R-3c", "lattice_lengths_A": [4.749, 4.749, 12.952], "face": "(01-12)", "cells_in_the_ending": 1, "outer_planes_before_relaxing": "O₂, Al₂ at 0.4 Å, O₂ at 1.1 Å, Al₂ at 1.8 Å", "on_the_relaxed_bare_face": "each element's outermost atom lies at a depth of 0.0 Å for O and 0.4 Å for Al", "hse06_gap_eV": 8.2, "r2scan_rvv10_gap_without_spin_orbit_coupling_eV": 7.18, "spin_orbit_coupling_included": false, "bare_ionisation_energy_eV": 8.26, "bare_electron_affinity_eV": 0.07}, "film": {"formula": "BeS", "space_group": "F-43m", "lattice_lengths_A": [4.865, 4.865, 4.865], "face": "(110)", "cells_in_the_ending": 1, "outer_planes_before_relaxing": "BeS, BeS at 1.7 Å", "on_the_relaxed_bare_face": "each element's outermost atom lies at a depth of 0.0 Å for S and 0.5 Å for Be", "note": "The lattice lengths are the unstrained crystal's, and the bare levels the strained film's.", "hse06_gap_eV": 4.08, "r2scan_rvv10_gap_without_spin_orbit_coupling_eV": 3.53, "spin_orbit_coupling_included": false, "bare_ionisation_energy_eV": 7.1, "bare_electron_affinity_eV": 3.02}, "fit": "3 cells of BeS(110) on 2 of Al₂O₃(01-12), with [001] along [2-1-10], in 48.6 Å² and 166 atoms; the film is strained by −0.9% and −2.4% in the plane and +1.1% along its normal", "values": {"valence_offset_eV": 3.02, "conduction_offset_eV": -1.1, "work_of_separation_J_per_m2": 1.32, "shortest_distance_across_A": 1.64, "interface_dipole_eV": 1.86, "alignment": "straddling (type I), with the lower conduction edge in BeS and the higher valence edge in BeS"}, "standard_errors": {}, "definitions": {"valence_offset_eV": "The film's valence edge less the substrate's.", "conduction_offset_eV": "The film's conduction edge less the substrate's.", "work_of_separation_J_per_m2": "The energy to part the interface into two relaxed slabs, with the film still strained.", "shortest_distance_across_A": "The shortest distance between an atom of the substrate and one of the film.", "interface_dipole_eV": "How far joining raises the film's levels against the substrate's, from where a common vacuum level puts them."}, "search": ["the learned potential PET-MAD, with D3's dispersion, relaxed 32 placings, and has a work of separation of 1.38 J/m² for this one", "Al₂O₃ ends, before relaxing and in one cell of its face, in O₂, Al₂ at 0.4 Å, O₂ at 1.1 Å, Al₂ at 1.8 Å", "BeS ends, before relaxing and in one cell of its face, in BeS, BeS at 1.7 Å"], "other_endings": [], "bonding": "shortest distance across 1.64 Å (Be–O, the film's atom first); contacts within 1.17 times their covalent radii and 0.7 Å of both atoms' shortest: Be–O 6.2 per nm² at 1.64–1.68 Å, S–Al 6.2 per nm² at 2.36–2.41 Å", "structure": {"cell_A": [[4.749, 0.0, 0.0], [0.0, 10.229, 0.0], [0.0, 0.0, 50.4]], "symbols": "O O Al Al O O Al Al O O O O Al Al O O Al Al O O O O Al Al O O Al Al O O O O Al Al O O Al Al O O O O Al Al O O Al Al O O O O Al Al O O Al Al O O O O Al Al O O Al Al O O O O Al Al O O Al Al O O O O Al Al O O Al Al O O O O Al Al O O Al Al O O Be S Be S Be S Be S Be S Be S Be S Be S Be S Be S Be S Be S Be S Be S Be S Be S Be S Be S Be S Be S Be S Be S Be S Be S Be S Be S Be S Be S Be S Be S Be S Be S Be S", "substrate_atoms": 100, "positions_from_the_learned_potential_A": [[3.14, 1.02, 7.61], [3.98, 3.57, 7.61], [4.61, 0.12, 8.02], [2.51, 2.68, 8.02], [1.44, 4.15, 8.53], [0.93, 1.6, 8.52], [2.36, 0.47, 9.3], [0.02, 3.03, 9.3], [4.01, 4.85, 9.75], [3.11, 2.29, 9.75], [0.74, 3.12, 11.03], [1.64, 0.56, 11.03], [2.38, 2.35, 11.41], [4.75, 4.91, 11.41], [3.83, 1.23, 12.12], [3.29, 3.79, 12.12], [0.0, 2.68, 12.83], [2.37, 0.12, 12.83], [1.65, 1.91, 13.18], [0.73, 4.47, 13.18], [3.1, 0.21, 14.53], [4.02, 2.76, 14.53], [4.75, 4.55, 14.88], [2.37, 2.0, 14.88], [1.45, 3.44, 15.59], [0.92, 0.88, 15.59], [2.37, 4.88, 16.3], [0.0, 2.32, 16.3], [4.02, 4.11, 16.66], [3.1, 1.56, 16.66], [0.73, 2.41, 18.0], [1.65, 4.97, 18.0], [2.37, 1.64, 18.36], [4.75, 4.2, 18.36], [3.82, 0.54, 19.07], [3.29, 3.08, 19.09], [4.73, 1.97, 19.81], [2.38, 4.52, 19.77], [1.63, 1.22, 20.17], [0.73, 3.75, 20.15], [3.11, 4.59, 21.53], [3.98, 2.09, 21.58], [0.02, 3.83, 21.82], [2.34, 1.3, 21.89], [1.36, 2.78, 22.67], [1.0, 0.2, 22.64], [2.35, 4.27, 23.31], [4.74, 1.63, 23.53], [3.7, 3.22, 23.98], [3.29, 0.56, 23.84], [3.14, 6.13, 7.61], [3.98, 8.69, 7.61], [4.61, 5.24, 8.02], [2.51, 7.79, 8.02], [1.44, 9.27, 8.53], [0.93, 6.71, 8.52], [2.36, 5.59, 9.3], [0.02, 8.15, 9.3], [4.01, 9.96, 9.75], [3.11, 7.41, 9.75], [0.74, 8.23, 11.03], [1.64, 5.68, 11.03], [2.38, 7.46, 11.41], [4.75, 10.02, 11.41], [3.83, 6.35, 12.12], [3.29, 8.91, 12.12], [0.0, 7.79, 12.83], [2.37, 5.23, 12.83], [1.65, 7.02, 13.18], [0.73, 9.58, 13.18], [3.1, 5.32, 14.53], [4.02, 7.88, 14.53], [4.75, 9.67, 14.88], [2.37, 7.11, 14.88], [1.45, 8.55, 15.59], [0.92, 6.0, 15.59], [2.37, 10.0, 16.3], [0.0, 7.44, 16.3], [4.02, 9.23, 16.66], [3.1, 6.67, 16.66], [0.73, 7.53, 18.0], [1.65, 10.08, 18.0], [2.37, 6.76, 18.36], [4.75, 9.32, 18.36], [3.83, 5.63, 19.06], [3.29, 8.21, 19.05], [0.01, 7.09, 19.74], [2.38, 9.66, 19.78], [1.66, 6.29, 20.11], [0.73, 8.9, 20.13], [3.12, 9.79, 21.46], [4.02, 7.1, 21.36], [0.03, 9.05, 21.85], [2.41, 6.4, 21.78], [1.49, 7.81, 22.43], [0.92, 5.3, 22.55], [2.47, 9.19, 23.21], [4.74, 6.81, 23.07], [4.06, 8.42, 23.41], [3.21, 6.01, 23.64], [2.43, 3.28, 42.29], [1.5, 4.98, 42.79], [0.4, 4.98, 41.01], [3.95, 3.28, 40.94], [2.77, 3.28, 39.2], [1.57, 4.98, 39.23], [0.4, 4.98, 37.49], [3.95, 3.28, 37.49], [2.77, 3.28, 35.75], [1.57, 4.98, 35.75], [0.4, 4.98, 34.01], [3.95, 3.28, 34.01], [2.77, 3.28, 32.27], [1.57, 4.98, 32.27], [0.4, 4.98, 30.53], [3.95, 3.28, 30.53], [2.73, 3.29, 28.85], [1.58, 5.0, 28.82], [0.37, 4.94, 27.12], [3.92, 3.26, 27.19], [2.89, 3.18, 25.42], [1.55, 4.86, 25.44], [2.43, 6.68, 42.29], [1.5, 8.39, 42.79], [0.4, 8.39, 41.01], [3.95, 6.69, 40.94], [2.77, 6.69, 39.2], [1.57, 8.39, 39.23], [0.4, 8.39, 37.49], [3.95, 6.69, 37.49], [2.77, 6.69, 35.75], [1.57, 8.39, 35.75], [0.4, 8.39, 34.01], [3.95, 6.69, 34.01], [2.77, 6.69, 32.27], [1.57, 8.39, 32.27], [0.4, 8.39, 30.53], [3.95, 6.69, 30.53], [2.8, 6.7, 28.73], [1.57, 8.38, 28.76], [0.43, 8.41, 26.97], [3.99, 6.67, 26.94], [2.74, 6.52, 25.16], [1.74, 8.43, 25.31], [2.43, 10.09, 42.29], [1.5, 1.57, 42.79], [0.4, 1.57, 41.01], [3.95, 10.1, 40.94], [2.77, 10.1, 39.2], [1.57, 1.57, 39.23], [0.4, 1.57, 37.49], [3.95, 10.1, 37.49], [2.77, 10.1, 35.75], [1.57, 1.57, 35.75], [0.4, 1.57, 34.01], [3.95, 10.1, 34.01], [2.77, 10.1, 32.27], [1.57, 1.57, 32.27], [0.4, 1.57, 30.53], [3.95, 10.1, 30.53], [2.77, 10.07, 28.79], [1.59, 1.56, 28.86], [0.35, 1.59, 27.22], [3.95, 10.12, 27.06], [2.77, 0.17, 25.34], [1.38, 1.65, 25.48]], "relaxed_positions_A": [[3.14, 1.02, 7.61], [3.98, 3.57, 7.61], [4.61, 0.12, 8.02], [2.51, 2.68, 8.02], [1.44, 4.15, 8.53], [0.93, 1.6, 8.52], [2.36, 0.47, 9.3], [0.02, 3.03, 9.3], [4.01, 4.85, 9.75], [3.11, 2.29, 9.75], [0.74, 3.12, 11.03], [1.64, 0.56, 11.03], [2.38, 2.35, 11.41], [4.75, 4.91, 11.41], [3.83, 1.23, 12.12], [3.29, 3.79, 12.12], [0.0, 2.68, 12.83], [2.37, 0.12, 12.83], [1.65, 1.91, 13.18], [0.73, 4.47, 13.18], [3.1, 0.21, 14.53], [4.02, 2.76, 14.53], [4.75, 4.55, 14.88], [2.37, 2.0, 14.88], [1.45, 3.44, 15.59], [0.92, 0.88, 15.59], [2.37, 4.88, 16.3], [0.0, 2.32, 16.3], [4.02, 4.11, 16.66], [3.1, 1.56, 16.66], [0.73, 2.41, 18.0], [1.65, 4.97, 18.0], [2.37, 1.64, 18.36], [4.75, 4.2, 18.36], [3.82, 0.54, 19.07], [3.3, 3.08, 19.09], [4.73, 1.97, 19.82], [2.38, 4.52, 19.78], [1.63, 1.22, 20.16], [0.73, 3.75, 20.15], [3.11, 4.59, 21.53], [3.98, 2.08, 21.57], [0.02, 3.83, 21.83], [2.34, 1.3, 21.89], [1.36, 2.77, 22.66], [1.0, 0.2, 22.64], [2.35, 4.27, 23.3], [4.74, 1.63, 23.51], [3.7, 3.22, 23.97], [3.28, 0.57, 23.83], [3.14, 6.13, 7.61], [3.98, 8.69, 7.61], [4.61, 5.24, 8.02], [2.51, 7.79, 8.02], [1.44, 9.27, 8.53], [0.93, 6.71, 8.52], [2.36, 5.59, 9.3], [0.02, 8.15, 9.3], [4.01, 9.96, 9.75], [3.11, 7.41, 9.75], [0.74, 8.23, 11.03], [1.64, 5.68, 11.03], [2.38, 7.46, 11.41], [4.75, 10.02, 11.41], [3.83, 6.35, 12.12], [3.29, 8.91, 12.12], [0.0, 7.79, 12.83], [2.37, 5.23, 12.83], [1.65, 7.02, 13.18], [0.73, 9.58, 13.18], [3.1, 5.32, 14.53], [4.02, 7.88, 14.53], [4.75, 9.67, 14.88], [2.37, 7.11, 14.88], [1.45, 8.55, 15.59], [0.92, 6.0, 15.59], [2.37, 10.0, 16.3], [0.0, 7.44, 16.3], [4.02, 9.23, 16.66], [3.1, 6.67, 16.66], [0.73, 7.53, 18.0], [1.65, 10.08, 18.0], [2.37, 6.76, 18.36], [4.75, 9.32, 18.36], [3.83, 5.63, 19.05], [3.29, 8.21, 19.05], [0.01, 7.08, 19.74], [2.38, 9.65, 19.78], [1.66, 6.29, 20.11], [0.73, 8.89, 20.12], [3.12, 9.78, 21.45], [4.03, 7.1, 21.36], [0.03, 9.04, 21.84], [2.41, 6.4, 21.79], [1.49, 7.82, 22.43], [0.92, 5.3, 22.54], [2.47, 9.19, 23.21], [4.74, 6.81, 23.08], [4.06, 8.42, 23.41], [3.21, 6.0, 23.64], [2.42, 3.27, 42.32], [1.49, 4.98, 42.82], [0.39, 4.98, 41.03], [3.94, 3.27, 40.97], [2.76, 3.27, 39.22], [1.56, 4.98, 39.26], [0.39, 4.98, 37.51], [3.94, 3.28, 37.52], [2.76, 3.27, 35.78], [1.57, 4.98, 35.78], [0.39, 4.98, 34.04], [3.94, 3.28, 34.04], [2.76, 3.27, 32.3], [1.57, 4.98, 32.3], [0.39, 4.98, 30.56], [3.94, 3.28, 30.56], [2.72, 3.28, 28.88], [1.57, 5.0, 28.84], [0.36, 4.94, 27.15], [3.92, 3.26, 27.2], [2.9, 3.19, 25.41], [1.54, 4.86, 25.45], [2.42, 6.68, 42.32], [1.49, 8.39, 42.82], [0.39, 8.39, 41.03], [3.94, 6.68, 40.97], [2.76, 6.68, 39.22], [1.56, 8.39, 39.26], [0.39, 8.39, 37.51], [3.94, 6.69, 37.52], [2.76, 6.68, 35.78], [1.57, 8.39, 35.78], [0.39, 8.39, 34.04], [3.94, 6.69, 34.04], [2.76, 6.68, 32.3], [1.57, 8.39, 32.3], [0.39, 8.39, 30.56], [3.94, 6.69, 30.56], [2.79, 6.7, 28.76], [1.56, 8.38, 28.78], [0.42, 8.41, 26.98], [3.99, 6.67, 26.96], [2.74, 6.52, 25.17], [1.74, 8.42, 25.32], [2.42, 10.09, 42.32], [1.49, 1.57, 42.82], [0.39, 1.57, 41.03], [3.94, 10.09, 40.97], [2.76, 10.09, 39.22], [1.56, 1.57, 39.26], [0.39, 1.57, 37.51], [3.94, 10.1, 37.52], [2.76, 10.09, 35.78], [1.57, 1.57, 35.78], [0.39, 1.57, 34.04], [3.94, 10.1, 34.04], [2.76, 10.09, 32.3], [1.57, 1.57, 32.3], [0.39, 1.57, 30.56], [3.94, 10.1, 30.56], [2.77, 10.07, 28.81], [1.58, 1.56, 28.88], [0.35, 1.59, 27.23], [3.94, 10.12, 27.07], [2.78, 0.18, 25.34], [1.38, 1.65, 25.48]], "largest_force_eV_per_A": 0.031}, "run_times": ["structure search with the learned potential PET-MAD and D3 (166 atoms): 288 s on 16 vCPUs (Intel Xeon).", "r²SCAN+rVV10 potentials and edges of a bulk crystal in our DFT code, 2 runs (2 to 10 atoms): 4 to 8 s each on 16 vCPUs (AMD EPYC).", "HSE06 band edges of a bulk crystal in our DFT code, 2 runs (2 to 10 atoms): 6 to 20 s each on 16 vCPUs (AMD EPYC, Intel Xeon).", "r²SCAN+rVV10 relaxation of a slab in our DFT code, 3 runs (66 to 166 atoms): 35 to 143 s each on 16 vCPUs (AMD EPYC).", "r²SCAN+rVV10 single point of a slab in our DFT code, 3 runs (66 to 166 atoms): 17 to 88 s each on 16 vCPUs (AMD EPYC)."]}